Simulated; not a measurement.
{"formula": "Ca2La3Sb3O14", "space_group": "R-3m", "property": "lattice thermal conductivity", "of": {"temperature_K": 300}, "method": {"name": "the phonons' Boltzmann equation with three-phonon, four-phonon and isotope scattering, and wave-like tunnelling between branches, on forces from r²SCAN", "program": "The DFT code, phono3py 4.13 and FourPhonon 1.3, with our own scripts for the force constants", "known_error": "In our test of r²SCAN near 300 K on 44 crystals that are bonded in three dimensions, it lay typically 13% above single crystals' measured values and 50% above polycrystals', and one in ten was off by a factor of 2."}, "notes": ["The crystal is taken as perfectly ordered, and any mixing of its elements on one kind of site, as in a solid solution, would usually lower the conductivity, and greatly if their masses differ widely.", "The conductivity is a mean over directions, for the perfect lattice as it is at 0 K, whether or not that survives to this temperature.", "The force constants were fitted to the forces in 64 randomly displaced supercells, with Born charges found by perturbation theory with r²SCAN.", "The strongest bonds set the cubic forces' share, which says little of a loosely held atom.", "The carriers' medians are weighted by the heat that each mode carries, and that of the free path needn't be the product of the other two. These medians follow whichever modes still carry the heat, so more scattering can raise them.", "Branches are counted from the lowest at each wavevector.", "The phonons' mesh has 225 wavevectors, and a listed mode's share of the heat is that of all its equivalent wavevectors together. The modes nearest Γ also stand for the longer waves that the mesh misses, so their shares, and those of the lowest frequencies, depend on the mesh. The four-phonon rates are sampled at random, so the lifetime and share of a mode that is scattered mostly that way can be far off.", "Tunnelling between branches is in the conductivity, and is left out of the shares of the heat and of the medians.", "An element's sites are numbered in the order in which the structure lists them.", "Wavevectors q are in the reciprocal axes of the conventional cell.", "The values leave out spin–orbit coupling.", "The remaining notes are on the crystal's structure and ground state.", "The gap in r²SCAN is typically 20 to 30% too narrow, by our tests."], "structure": {"cell": {"a": 7.602, "c": 18.312}, "sites": [["Ca", "3a", 0, 0, 0], ["Ca", "3b", 0, 0, 0.5], ["La", "9d", 0.5, 0, 0.5], ["Sb", "9e", 0.5, 0, 0], ["O", "6c", 0, 0, 0.1214], ["O", "18h", 0.1328, 0.8672, 0.6814], ["O", "18h", 0.1532, 0.8468, 0.4393]], "relaxed_in": "r²SCAN", "starting_structure": "a guess, made by putting other elements into another crystal's structure, and relaxing or resizing it with learned potentials"}, "values": {"conductivity_W_per_m_K": 3.1, "conductivity_by_axis_W_per_m_K": {"a": 3.1, "b": 3.1, "c": 3.0}, "isotopically_pure_conductivity_W_per_m_K": 3.1, "conductivity_in_100_nm_grains_W_per_m_K": 2.4, "conductivity_by_axis_within_one_100_nm_grain_W_per_m_K": {"a": 2.5, "b": 2.5, "c": 2.2}, "frequency_below_which_heat_is_carried_in_100_nm_grains_cm-1": {"50%": 79, "90%": 292}, "percent_of_heat_by_the_lowest_three_branches_in_100_nm_grains": 37, "lattice_thermal_diffusivity_mm2_per_s": 1.3, "isochoric_heat_capacity_MJ_per_m3_K": 2.35, "heat_carriers": {"median_free_path_nm": 34, "median_speed_km_per_s": 3.5, "median_lifetime_ps": 6.1, "percent_of_heat_capacity_that_carries_half_the_heat": 0.44}, "frequency_below_which_heat_is_carried_cm-1": {"50%": 71, "90%": 257}, "percent_of_heat_by_frequency_cm-1": {"0 to 50": 35, "50 to 100": 38, "100 to 150": 8, "150 to 200": 5, "200 to 250": 3, "250 to 300": 3, "300 to 350": 2, "350 to 400": 2, "over 400": 3}, "percent_of_heat_by_branch": {"1": 21, "2": 18, "3": 6, "4": 3, "5": 22, "6": 5, "7 to 66": 25}, "modes_that_carry_the_most_heat": [{"branch": 5, "at": "q = (1/5, 0, 0)", "equivalent_wavevectors": 6, "frequency_cm-1": 67, "speed_km_per_s": 6.3, "lifetime_ps": 6.4, "percent_of_heat": 7.4}, {"branch": 1, "at": "q = (1/5, 0, 0)", "equivalent_wavevectors": 6, "frequency_cm-1": 37, "speed_km_per_s": 3.5, "lifetime_ps": 20, "percent_of_heat": 7.2}, {"branch": 5, "at": "q = (0, 1/5, 1/3)", "equivalent_wavevectors": 6, "frequency_cm-1": 75, "speed_km_per_s": 5.8, "lifetime_ps": 8.3, "percent_of_heat": 6.4}, {"branch": 5, "at": "q = (1/5, 0, 1/3)", "equivalent_wavevectors": 6, "frequency_cm-1": 79, "speed_km_per_s": 6.0, "lifetime_ps": 7.1, "percent_of_heat": 5.9}, {"branch": 2, "at": "q = (1/5, 0, 0)", "equivalent_wavevectors": 6, "frequency_cm-1": 38, "speed_km_per_s": 3.5, "lifetime_ps": 17, "percent_of_heat": 5.9}, {"branch": 1, "at": "q = (0, 0, 1/3)", "equivalent_wavevectors": 2, "frequency_cm-1": 23, "speed_km_per_s": 3.8, "lifetime_ps": 50, "percent_of_heat": 3.8}, {"branch": 2, "at": "q = (0, 0, 1/3)", "equivalent_wavevectors": 2, "frequency_cm-1": 23, "speed_km_per_s": 3.8, "lifetime_ps": 50, "percent_of_heat": 3.8}, {"branch": 3, "at": "q = (0, 0, 1/3)", "equivalent_wavevectors": 2, "frequency_cm-1": 38, "speed_km_per_s": 6.2, "lifetime_ps": 18, "percent_of_heat": 3.8}], "heat_capacity_weighted_anharmonic_linewidth_percent_of_frequency": 3.0, "cubic_forces_at_classical_thermal_displacements_percent_of_harmonic": 15, "four_phonon_percent_of_heat_carrying_phonons_scattering": 22, "tunnelling_percent_of_conductivity": 17}, "ground_state": {"method": "r²SCAN", "program": "dft", "energy_above_hull_meV_per_atom": 0, "magnetic_order": "none"}, "notes_on_the_results": {"notes": ["The conductivity would be 33% higher without four-phonon scattering, and 1% higher in the relaxation-time approximation.", "Our own correction for the longest sound waves, which phono3py's mesh samples poorly, gives 15% of the conductivity.", "The grains' walls are taken to scatter every phonon. The conductivity in grains includes 0.51 W/(m K) of tunnelling, which was calculated again with the walls' scattering added to the modes' widths. The values by axis within one grain include tunnelling.", "Tunnelling isn't calculated again for the mean values without four-phonon scattering and with one isotope of each element, but is held at 0.51 W/(m K).", "By the fitted force constants, the lowest optical mode at Γ is 58 cm⁻¹, with 68% of its kinetic energy on La and 26% on Ca (26% on Ca1); and the lowest mode of the waves that double the cell, at q = (1/2, 0, 1/2), is 61 cm⁻¹, with 59% of its kinetic energy on La and 38% on Ca (38% on Ca1). A mode can be low because its atoms are heavy, so these shares needn't show which atom is held most loosely.", "A separate calculation of its harmonic spectrum, by frozen waves, found no imaginary mode at its own wavevectors."]}, "run_times": {"this_property": ["Drawing of randomly displaced supercells: 2 s on 4 vCPUs (AMD EPYC).", "r²SCAN single point, 44 runs: from 8 s (88 atoms, 4 k-points) to 30 s (110 atoms, 6 k-points) on 16 vCPUs (AMD EPYC), summing to 12 min.", "r²SCAN single point, 24 runs: from 17 s to 27 s (both of those: 88 atoms, 2 k-points) on 4 vCPUs (AMD EPYC), summing to 8.7 min.", "r²SCAN DFPT permittivity and Born charges with their ground state (22 atoms, 3×3×3 k-mesh, further k-points of its own for the field's response): 21 s on 16 vCPUs (AMD EPYC).", "phono3py and FourPhonon, phonon Boltzmann transport with three-phonon scattering and randomly sampled four-phonon processes, after a fit of force constants to given forces (22 atoms, 225 three-phonon q-points): 2.5 min on 16 vCPUs (AMD EPYC).", "Together these used 4.6 vCPU-hours."]}}